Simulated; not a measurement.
{"series": "Paramagnetic pairs with Si on a site of N in β-Si₃N₄, at the charge +1", "what_changes": "its partner (a small v is a vacancy)", "about": "These values are gathered from the members' own records, and the series may have further members that aren't given here. A pair of members is compared in the methods that have both. The methods disagree on it if two put it in opposite orders, each by more than any stated margin, and it's otherwise too close to tell if one is within that margin. Signs are counted likewise. A percentage is null where the mean size is within the margin. Agreement between methods doesn't show that they're right.", "quantities": [{"quantity": "the principal hyperfine coupling of ¹⁴N, for the shell and along the axis where it's largest in HSE06, in MHz", "methods_and_checks": ["These are calculated by DFT in VASP, in HSE06, a dielectric-dependent PBE0, r²SCAN and PBEsol, all at HSE06's static structure, with no spin–orbit coupling. Even in the hybrids, a small isotropic part can be off by tens of per cent or more for that reason, as each record's tests on radicals show. Each cell has one k-point. For the same spin density a coupling goes as 1/S. Against measured couplings, HSE06's median error in size was 7% for nuclei other than transition-metal guests' own, which passed our check, and 39% for those, which missed it: d³ and d⁵ ions were too small, and the d⁷ and d⁸ ions of Co, Ni and Cu too large."], "members": [{"member": "Al_Si, S = 1/2", "note": "on site 1 of N's 2 kinds (3 Si at a mean 1.73 Å in the crystal); never the lowest charge", "HSE06": 36.5, "DD-PBE0": 36.6, "r²SCAN": 39.9, "PBEsol": 32.2}, {"member": "B_Si, S = 1/2", "note": "on site 1 of N's 2 kinds (3 Si at a mean 1.73 Å in the crystal)", "HSE06": 39.8, "DD-PBE0": 39.8, "r²SCAN": 43.1, "PBEsol": 35.5}, {"member": "C_N, S = 1/2", "note": "on site 1 of N's 2 kinds (3 Si at a mean 1.73 Å in the crystal) and site 1 of N's 2 kinds (3 Si at a mean 1.73 Å in the crystal); never the lowest charge", "HSE06": 29.0, "DD-PBE0": 29.0, "r²SCAN": 30.5, "PBEsol": 25.4}, {"member": "H_i, S = 1/2", "note": "on site 2 of N's 2 kinds (3 Si at a mean 1.74 Å in the crystal); never the lowest charge", "HSE06": 39.6, "DD-PBE0": 39.7, "r²SCAN": 43.1, "PBEsol": 34.8}, {"member": "Si_N, S = 1/2", "note": "on site 1 of N's 2 kinds (3 Si at a mean 1.73 Å in the crystal) and site 1 of N's 2 kinds (3 Si at a mean 1.73 Å in the crystal); never the lowest charge", "HSE06": 15.0, "DD-PBE0": 15.0, "r²SCAN": 16.8, "PBEsol": 13.1}, {"member": "v_N, S = 1/2", "note": "on site 1 of N's 2 kinds (3 Si at a mean 1.73 Å in the crystal) and site 2 of N's 2 kinds (3 Si at a mean 1.74 Å in the crystal)", "HSE06": 25.0, "DD-PBE0": 25.0, "r²SCAN": 26.6, "PBEsol": 24.2}], "agreement": {"margin": 1.0, "all methods": {"on_each_member's_sign": {"agree": 6, "disagree": 0}, "on_each_pair's_order": {"agree": 14, "disagree": 0, "too_close_to_tell": 1}}, "DD-PBE0 against HSE06": {"on_each_member's_sign": {"agree": 6, "disagree": 0}, "on_each_pair's_order": {"agree": 14, "disagree": 0, "too_close_to_tell": 1}, "mean_difference": 0.0333, "mean_absolute_difference_as_percent_of_the_mean_size": 0.1, "mean_absolute_difference_in_changes_between_members_as_percent_of_their_mean_size": 0.5}, "r²SCAN against HSE06": {"on_each_member's_sign": {"agree": 6, "disagree": 0}, "on_each_pair's_order": {"agree": 14, "disagree": 0, "too_close_to_tell": 1}, "mean_difference": 2.52, "mean_absolute_difference_as_percent_of_the_mean_size": 8.2, "mean_absolute_difference_in_changes_between_members_as_percent_of_their_mean_size": 9.6}, "PBEsol against HSE06": {"on_each_member's_sign": {"agree": 6, "disagree": 0}, "on_each_pair's_order": {"agree": 14, "disagree": 0, "too_close_to_tell": 1}, "mean_difference": -3.28, "mean_absolute_difference_as_percent_of_the_mean_size": 10.7, "mean_absolute_difference_in_changes_between_members_as_percent_of_their_mean_size": 15.9}}}, {"quantity": "the principal hyperfine coupling of ²⁹Si, for the shell and along the axis where it's largest in HSE06, in MHz", "methods_and_checks": ["These are calculated by DFT in VASP, in HSE06, a dielectric-dependent PBE0, r²SCAN and PBEsol, all at HSE06's static structure, with no spin–orbit coupling. Even in the hybrids, a small isotropic part can be off by tens of per cent or more for that reason, as each record's tests on radicals show. Each cell has one k-point. For the same spin density a coupling goes as 1/S. Against measured couplings, HSE06's median error in size was 7% for nuclei other than transition-metal guests' own, which passed our check, and 39% for those, which missed it: d³ and d⁵ ions were too small, and the d⁷ and d⁸ ions of Co, Ni and Cu too large."], "members": [{"member": "Al_Si, S = 1/2", "note": "on site 1 of N's 2 kinds (3 Si at a mean 1.73 Å in the crystal); never the lowest charge", "HSE06": -407.0, "DD-PBE0": -407.0, "r²SCAN": -433.0, "PBEsol": -367.0}, {"member": "B_Si, S = 1/2", "note": "on site 1 of N's 2 kinds (3 Si at a mean 1.73 Å in the crystal)", "HSE06": -384.0, "DD-PBE0": -385.0, "r²SCAN": -410.0, "PBEsol": -350.0}, {"member": "C_N, S = 1/2", "note": "on site 1 of N's 2 kinds (3 Si at a mean 1.73 Å in the crystal) and site 1 of N's 2 kinds (3 Si at a mean 1.73 Å in the crystal); never the lowest charge", "HSE06": -143.0, "DD-PBE0": -143.0, "r²SCAN": -145.0, "PBEsol": -134.0}, {"member": "H_i, S = 1/2", "note": "on site 2 of N's 2 kinds (3 Si at a mean 1.74 Å in the crystal); never the lowest charge", "HSE06": -389.0, "DD-PBE0": -391.0, "r²SCAN": -399.0, "PBEsol": -350.0}, {"member": "Si_N, S = 1/2", "note": "on site 1 of N's 2 kinds (3 Si at a mean 1.73 Å in the crystal) and site 1 of N's 2 kinds (3 Si at a mean 1.73 Å in the crystal); never the lowest charge", "HSE06": -142.0, "DD-PBE0": -141.0, "r²SCAN": -157.0, "PBEsol": -148.0}, {"member": "v_N, S = 1/2", "note": "on site 1 of N's 2 kinds (3 Si at a mean 1.73 Å in the crystal) and site 2 of N's 2 kinds (3 Si at a mean 1.74 Å in the crystal)", "HSE06": -506.0, "DD-PBE0": -507.0, "r²SCAN": -518.0, "PBEsol": -463.0}], "agreement": {"margin": 1.0, "all methods": {"on_each_member's_sign": {"agree": 6, "disagree": 0}, "on_each_pair's_order": {"agree": 13, "disagree": 2}}, "DD-PBE0 against HSE06": {"on_each_member's_sign": {"agree": 6, "disagree": 0}, "on_each_pair's_order": {"agree": 14, "disagree": 0, "too_close_to_tell": 1}, "mean_difference": -0.5, "mean_absolute_difference_as_percent_of_the_mean_size": 0.3, "mean_absolute_difference_in_changes_between_members_as_percent_of_their_mean_size": 0.7}, "r²SCAN against HSE06": {"on_each_member's_sign": {"agree": 6, "disagree": 0}, "on_each_pair's_order": {"agree": 13, "disagree": 1, "too_close_to_tell": 1}, "mean_difference": -15.2, "mean_absolute_difference_as_percent_of_the_mean_size": 4.6, "mean_absolute_difference_in_changes_between_members_as_percent_of_their_mean_size": 6.5}, "PBEsol against HSE06": {"on_each_member's_sign": {"agree": 6, "disagree": 0}, "on_each_pair's_order": {"agree": 13, "disagree": 0, "too_close_to_tell": 2}, "mean_difference": 26.5, "mean_absolute_difference_as_percent_of_the_mean_size": 8.7, "mean_absolute_difference_in_changes_between_members_as_percent_of_their_mean_size": 13.1}}}]}